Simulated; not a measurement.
{"series": "The 180° wall on (010), with the tetragonal pattern kept and the polar layers in register, moving so that each oxygen stays within its own tetrahedron of cations, in HfO₂, a bulk crystal strained across its polar axis, by +1% in both directions, with c relaxed, as in a film, with a defect at (0.25, 0.75, 0.25) of the non-polar parent's cell, in a supercell of 216 sites", "what_changes": "the defect", "about": "These values are gathered from the members' own records, and the series may have further members that aren't given here. A pair of members is compared in the methods that have both. The methods disagree on it if two put it in opposite orders, each by more than any stated margin, and it's otherwise too close to tell if one is within that margin. Signs are counted likewise. A percentage is null where the mean size is within the margin. Agreement between methods doesn't show that they're right.", "quantities": [{"quantity": "the defect's binding energy to the wall, in eV", "methods_and_checks": ["Plane-wave PAW DFT at 0 K in the DFT code. The structures are r²SCAN+rVV10's, and the other methods are single points on those, scaled to their own lattices. No measured binding energy was found. In cells of 1.5 to 2.25 times the area, those of 54 cases in wurtzites changed on average by 7% of their mean size (one more took another form), three in PbTiO₃ by 27% and nine in HfO₂ by 23%."], "members": [{"member": "N in place of O, with a charge of −1", "r²SCAN+rVV10": 0.084, "r²SCAN": 0.102, "PBEsol": 0.104, "LDA": 0.096, "HSE06": 0.132}, {"member": "a vacancy of O, neutral", "r²SCAN+rVV10": 0.071, "r²SCAN": 0.072, "PBEsol": 0.063, "LDA": 0.054, "HSE06": 0.074}, {"member": "a vacancy of O, with a charge of +2", "note": "At 2 of its places the flat wall was no minimum, and all or part of it moved with no barrier. At its lowest place the wall is partway through a step. Holding it there costs more for a larger area, so the binding depends on the defects' spacing.", "r²SCAN+rVV10": 0.572, "r²SCAN": 0.512, "PBEsol": 0.516, "LDA": 0.569, "HSE06": 0.496}], "agreement": {"margin": 0.02, "all methods": {"on_each_member's_sign": {"agree": 3, "disagree": 0}, "on_each_pair's_order": {"agree": 2, "disagree": 0, "too_close_to_tell": 1}}, "r²SCAN against r²SCAN+rVV10": {"on_each_member's_sign": {"agree": 3, "disagree": 0}, "on_each_pair's_order": {"agree": 2, "disagree": 0, "too_close_to_tell": 1}, "mean_difference": -0.0137, "mean_absolute_difference_as_percent_of_the_mean_size": 10.9, "mean_absolute_difference_in_changes_between_members_as_percent_of_their_mean_size": 15.6}, "PBEsol against r²SCAN+rVV10": {"on_each_member's_sign": {"agree": 3, "disagree": 0}, "on_each_pair's_order": {"agree": 2, "disagree": 0, "too_close_to_tell": 1}, "mean_difference": -0.0147, "mean_absolute_difference_as_percent_of_the_mean_size": 11.6, "mean_absolute_difference_in_changes_between_members_as_percent_of_their_mean_size": 15.2}, "LDA against r²SCAN+rVV10": {"on_each_member's_sign": {"agree": 3, "disagree": 0}, "on_each_pair's_order": {"agree": 2, "disagree": 0, "too_close_to_tell": 1}, "mean_difference": -0.00267, "mean_absolute_difference_as_percent_of_the_mean_size": 4.4, "mean_absolute_difference_in_changes_between_members_as_percent_of_their_mean_size": 5.8}, "HSE06 against r²SCAN+rVV10": {"on_each_member's_sign": {"agree": 3, "disagree": 0}, "on_each_pair's_order": {"agree": 2, "disagree": 0, "too_close_to_tell": 1}, "mean_difference": -0.00833, "mean_absolute_difference_as_percent_of_the_mean_size": 17.5, "mean_absolute_difference_in_changes_between_members_as_percent_of_their_mean_size": 24.8}}}, {"quantity": "the barrier of the step through the defect, as the mean of its two directions, less the clean wall's, in eV", "methods_and_checks": ["Plane-wave PAW DFT at 0 K in the DFT code. The structures are r²SCAN+rVV10's, and the other methods are single points on those, scaled to their own lattices. These barriers are for a periodic cell, and none has been checked against a measurement. In AlN eight defects' effects on one changed by 100% of their mean size, on average, in a cell of twice the area."], "members": [{"member": "N in place of O, with a charge of −1", "note": "Switching carries the defect along, and a wall that leaves it behind wasn't calculated. The LDA's value may leave out a well halfway through the step.", "r²SCAN+rVV10": -0.253, "r²SCAN": -0.25, "PBEsol": -0.242, "LDA": -0.245, "HSE06": -0.254}, {"member": "a vacancy of O, neutral", "note": "Switching carries the defect along, and a wall that leaves it behind wasn't calculated. The LDA's value may leave out a well halfway through the step.", "r²SCAN+rVV10": -0.17, "r²SCAN": -0.172, "PBEsol": -0.126, "LDA": -0.114, "HSE06": -0.153}], "agreement": {"margin": 0.02, "all methods": {"on_each_member's_sign": {"agree": 2, "disagree": 0}, "on_each_pair's_order": {"agree": 1, "disagree": 0}}, "r²SCAN against r²SCAN+rVV10": {"on_each_member's_sign": {"agree": 2, "disagree": 0}, "on_each_pair's_order": {"agree": 1, "disagree": 0}, "mean_difference": 0.0005, "mean_absolute_difference_as_percent_of_the_mean_size": 1.2, "mean_absolute_difference_in_changes_between_members_as_percent_of_their_mean_size": 6.0}, "PBEsol against r²SCAN+rVV10": {"on_each_member's_sign": {"agree": 2, "disagree": 0}, "on_each_pair's_order": {"agree": 1, "disagree": 0}, "mean_difference": 0.0275, "mean_absolute_difference_as_percent_of_the_mean_size": 13.0, "mean_absolute_difference_in_changes_between_members_as_percent_of_their_mean_size": 39.8}, "LDA against r²SCAN+rVV10": {"on_each_member's_sign": {"agree": 2, "disagree": 0}, "on_each_pair's_order": {"agree": 1, "disagree": 0}, "mean_difference": 0.032, "mean_absolute_difference_as_percent_of_the_mean_size": 15.1, "mean_absolute_difference_in_changes_between_members_as_percent_of_their_mean_size": 57.8}, "HSE06 against r²SCAN+rVV10": {"on_each_member's_sign": {"agree": 2, "disagree": 0}, "on_each_pair's_order": {"agree": 1, "disagree": 0}, "mean_difference": 0.008, "mean_absolute_difference_as_percent_of_the_mean_size": 4.3, "mean_absolute_difference_in_changes_between_members_as_percent_of_their_mean_size": 21.7}}}, {"quantity": "the highest climb to pass the defect, in the harder direction, less the clean wall's barrier, in eV", "methods_and_checks": ["Plane-wave PAW DFT at 0 K in the DFT code. The structures are r²SCAN+rVV10's, and the other methods are single points on those, scaled to their own lattices. These barriers are for a periodic cell, and none has been checked against a measurement. In AlN eight defects' effects on one changed by 100% of their mean size, on average, in a cell of twice the area."], "members": [{"member": "N in place of O, with a charge of −1", "note": "Switching carries the defect along, and a wall that leaves it behind wasn't calculated. The LDA's value may leave out a well halfway through the step.", "r²SCAN+rVV10": 0.085, "r²SCAN": 0.103, "PBEsol": 0.105, "LDA": 0.097, "HSE06": 0.132}, {"member": "a vacancy of O, neutral", "note": "Switching carries the defect along, and a wall that leaves it behind wasn't calculated. The LDA's value may leave out a well halfway through the step.", "r²SCAN+rVV10": 0.072, "r²SCAN": 0.072, "PBEsol": 0.063, "LDA": 0.055, "HSE06": 0.075}, {"member": "a vacancy of O, with a charge of +2", "note": "At 2 of its places the flat wall was no minimum, and all or part of it moved with no barrier. At its lowest place the wall is partway through a step. Holding it there costs more for a larger area, so the binding depends on the defects' spacing. Switching carries the defect along, and a wall that leaves it behind wasn't calculated. The LDA's value may leave out a well halfway through the step.", "r²SCAN+rVV10": 0.591, "r²SCAN": 0.533, "PBEsol": 0.535, "LDA": 0.585, "HSE06": 0.518}], "agreement": {"margin": 0.02, "all methods": {"on_each_member's_sign": {"agree": 3, "disagree": 0}, "on_each_pair's_order": {"agree": 2, "disagree": 0, "too_close_to_tell": 1}}, "r²SCAN against r²SCAN+rVV10": {"on_each_member's_sign": {"agree": 3, "disagree": 0}, "on_each_pair's_order": {"agree": 2, "disagree": 0, "too_close_to_tell": 1}, "mean_difference": -0.0133, "mean_absolute_difference_as_percent_of_the_mean_size": 10.2, "mean_absolute_difference_in_changes_between_members_as_percent_of_their_mean_size": 14.6}, "PBEsol against r²SCAN+rVV10": {"on_each_member's_sign": {"agree": 3, "disagree": 0}, "on_each_pair's_order": {"agree": 2, "disagree": 0, "too_close_to_tell": 1}, "mean_difference": -0.015, "mean_absolute_difference_as_percent_of_the_mean_size": 11.4, "mean_absolute_difference_in_changes_between_members_as_percent_of_their_mean_size": 14.6}, "LDA against r²SCAN+rVV10": {"on_each_member's_sign": {"agree": 3, "disagree": 0}, "on_each_pair's_order": {"agree": 2, "disagree": 0, "too_close_to_tell": 1}, "mean_difference": -0.00367, "mean_absolute_difference_as_percent_of_the_mean_size": 4.7, "mean_absolute_difference_in_changes_between_members_as_percent_of_their_mean_size": 5.6}, "HSE06 against r²SCAN+rVV10": {"on_each_member's_sign": {"agree": 3, "disagree": 0}, "on_each_pair's_order": {"agree": 2, "disagree": 0, "too_close_to_tell": 1}, "mean_difference": -0.00767, "mean_absolute_difference_as_percent_of_the_mean_size": 16.4, "mean_absolute_difference_in_changes_between_members_as_percent_of_their_mean_size": 23.1}}}]}